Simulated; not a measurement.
{"subject": "Diffusion of O as an interstitial along the Σ3 (111)[1-10] symmetric tilt boundary of RuAl (CsCl type)", "series": ["Interstitials diffusing along the Σ3 (111)[1-10] symmetric tilt boundary of RuAl (CsCl type), in which the moving element changes", "Diffusion of O as an interstitial along grain boundaries of RuAl (CsCl type), in which the boundary changes"], "method": "Plane-wave PAW r²SCAN, at a cutoff of 540 eV, with no spin–orbit coupling, zero-point energy, tunnelling or entropy. The periodic cell has 112 sites and one defect, 8.4 Å from its images. Its size is fixed, as are the atoms at its second boundary, 12.5 Å away. The perfect crystal's cell has 128 sites, and meshes that are about as dense. A learned potential proposed the defect's forms and the hops between them, some of several atoms at once, within about 4.5 Å of the boundary. An optimiser of ours then relaxed on r²SCAN's forces the forms that might be lowest, and the forms and saddles of the lowest routes, aiming at 0.03 eV/Å, on 6 k-points and with a Gaussian smearing of 0.25 eV. Those runs had no spin. Hops in which atoms pass from site to site in a ring round the cell, or that take an antisite about half its width from the rest of the defect, were left out. Each relaxed hop was traced from end to end, in steps that move no atom by more than about 1 Å, so a short one may have no points but its ends and its top. No frequencies were calculated. Each energy is a single point on 39 k-points, with a search for lower electronic states, extrapolated from a smearing of 0.15 eV. There the program solves a few k-points and interpolates to the rest, and the search's trials take a coarser mesh. The other methods are such single points on r²SCAN's deciding structures, on 39 k-points, scaled to their own volume of RuAl: PBEsol (510 eV, lengths × 0.9975) and RPBE (510 eV, lengths × 1.0131). Lengths, charges and moments are r²SCAN's. A route is a chain of hops that carries O on without end, at least partly along the named direction, and its migration barrier is its highest point over that defect's lowest form. Each migration barrier counts from the lowest state in its own cell, so where the boundary binds the mover it can have a higher one than the crystal and still carry more.", "known_errors": "In random cases without a gap, a second search, twice as hard and on another potential, changed the easiest direction's value by 0.03 eV on average (2% of the mean value), and by over 0.1 eV in 4 of 32, and the other direction's by 0.02 eV on average (1% of the mean value), and by over 0.1 eV in 3 of 32. In tests, mostly of metals' grain boundaries, a new search in a cell of about twice the area changed the easiest direction's value by 0.15 eV on average (8% of the mean value), and by over 0.1 eV in 7 of 12, and the other direction's by 0.13 eV on average (6% of the mean value), and by over 0.1 eV in 3 of 11. One ordered boundary or interface at 0 K isn't a real one, which is more disordered and has many routes.", "lab_check": "Too few measurements could be compared to pass or fail our migration barriers in conducting compounds. The mean error of r²SCAN was 1.56 eV for 3 loosely measured activation energies of guests in films of TiN (205% of their size, with all of ours too high). Such measurements disagree widely, and a film may have open gaps between its grains.", "clean_boundary": {"method": "r²SCAN", "crystal": "CsCl type", "sigma": 3, "disorientation_deg": 60.0, "energy_J_m2": 1.557, "excess_volume_A": 0.43, "roomiest_hole_radius_A": 2.08, "roomiest_hole_radius_in_the_bulk_A": 1.67, "repeat_in_coincidence_cells": 1, "found_by": "A search of 1,140 trials on interatomic potentials, ranked by the learned PET-MAD, varied the grains' slide, the boundary's number of atoms and its repeat, at the crystal's composition. r²SCAN relaxed the lowest candidates, and this is the lowest of those that ended soundly, or the simplest that ties with it."}, "in_the_perfect_crystal": [{"defect": "O as an interstitial", "searched": {"PET-MAD": {"starts": 19, "forms": 1, "paths": 5}, "r²SCAN": {"forms": 1, "paths": 1}}, "forms": [{"form": "A", "O": {"neighbours_A": {"Al": [1.81, 1.81], "Ru": [2.15, 2.15, 2.15, 2.16]}, "next_atom_beyond_those_A": 3.37, "Voronoi_volume_A3": 8.4, "Bader_charge_e": -1.45}, "over_the_lowest_form_eV": {"r²SCAN": 0.0}}], "main_hops": [{"hop": 1, "between_forms": ["A", "A"], "atoms_that_move_A": [["O", 2.11]], "O_at_the_top": {"neighbours_A": {"Al": [1.81, 2.12, 2.14], "Ru": [2.0, 2.0]}, "next_atom_beyond_those_A": 2.66, "Voronoi_volume_A3": 9.1, "Bader_charge_e": -1.52, "moment_muB": 0.0}, "top_over_its_two_ends_eV": {"r²SCAN": [1.6, 1.6]}, "top_over_the_lowest_form_eV": {"r²SCAN": 1.6}}], "lowest_route_in_any_direction": {"hops_in_a_repeat": 2, "repeat_A": 2.98, "highest_hop": 1, "migration_barrier_eV": {"r²SCAN": 1.6, "PBEsol": 1.38, "RPBE": 1.26}}}], "at_the_boundary": [{"defect": "O as an interstitial", "searched": {"PET-MAD": {"starts": 41, "forms": 5, "paths": 79}, "r²SCAN": {"forms": 2, "paths": 4, "further_tops_looked_at": 7}}, "forms": [{"form": "A", "O": {"height_A": 0.0, "neighbours_A": {"Al": [1.88, 1.99, 1.99]}, "next_atom_beyond_those_A": 2.32, "Voronoi_volume_A3": 10.2, "Bader_charge_e": -1.57}, "over_the_lowest_form_eV": {"r²SCAN": 0.0}}], "main_hops": [{"hop": 1, "between_forms": ["A", "A"], "atoms_that_move_A": [["O", 1.32]], "O_at_the_top": {"height_A": 0.0, "neighbours_A": {"Al": [2.0, 2.0, 2.15, 2.15], "Ru": [2.23, 2.23]}, "next_atom_beyond_those_A": 3.09, "Voronoi_volume_A3": 9.9, "Bader_charge_e": -1.58}, "top_over_its_two_ends_eV": {"r²SCAN": [0.08, 0.08]}, "top_over_the_lowest_form_eV": {"r²SCAN": 0.08}}, {"hop": 2, "between_forms": ["A", "A"], "atoms_that_move_A": [["O", 3.74]], "O_at_the_top": {"height_A": 0.0, "neighbours_A": {"Al": [1.74], "Ru": [1.9, 1.9]}, "next_atom_beyond_those_A": 2.95, "Voronoi_volume_A3": 12.2, "Bader_charge_e": -1.23}, "top_over_its_two_ends_eV": {"r²SCAN": [1.29, 1.29]}, "top_over_the_lowest_form_eV": {"r²SCAN": 1.29}}], "lowest_route_along_[1-10]": {"hops_in_a_repeat": 2, "repeat_A": {"[1-10]": 4.22, "[11-2]": 0.0}, "highest_hop": 2, "migration_barrier_eV": {"r²SCAN": 1.29, "PBEsol": 1.3, "RPBE": 1.14}}, "lowest_route_along_[11-2]": {"hops_in_a_repeat": 2, "repeat_A": {"[1-10]": 2.11, "[11-2]": 3.65}, "highest_hop": 2, "migration_barrier_eV": {"r²SCAN": 1.29, "PBEsol": 1.3, "RPBE": 1.14}}}], "result": {"in the perfect crystal": {"migration_barrier_eV": {"r²SCAN": 1.6, "PBEsol": 1.38, "RPBE": 1.26}}, "along [1-10]": {"migration_barrier_eV": {"r²SCAN": 1.29, "PBEsol": 1.3, "RPBE": 1.14}}, "along [11-2]": {"migration_barrier_eV": {"r²SCAN": 1.29, "PBEsol": 1.3, "RPBE": 1.14}}, "segregation_energy_eV_negative_if_bound": {"r²SCAN": -0.61, "PBEsol": -0.89, "RPBE": -0.84}, "easiest_top_over_the_lowest_state_in_the_perfect_crystal_eV": {"r²SCAN": 0.68, "PBEsol": 0.41, "RPBE": 0.3}, "easiest_direction_less_the_perfect_crystal_eV": {"r²SCAN": -0.31, "PBEsol": -0.08, "RPBE": -0.12}, "agreement": "The methods agree on the sign. In r²SCAN, PBEsol and RPBE the migration barrier is lower along the boundary. They span 0.23 eV, or 74% of the largest.", "with_the_segregation_energy_counted": {"about": "That difference plus the segregation energy is the change in the activation energy of the flux that this defect carries, while it's dilute and in equilibrium with the perfect crystal. A strongly bound one soon fills its sites, and then gains less. Another defect may carry more.", "easiest_direction_less_the_perfect_crystal_eV": {"r²SCAN": -0.92, "PBEsol": -0.97, "RPBE": -0.96}, "agreement": "The methods agree on the sign. In r²SCAN, PBEsol and RPBE that flux has a lower activation energy along the boundary. They span 0.05 eV, or 5% of the largest."}, "log10_rates": {"about": "The common logarithm of (kT/h) exp(−E/kT), per second, with that migration barrier as E. The prefactor is assumed, and entropies and correlation are left out, so it may be off by a few powers of ten. It's for a defect that is already there.", "at_100_C": {"easiest direction": {"r²SCAN": -4.5, "PBEsol": -4.7, "RPBE": -2.5, "spread": 2.2}, "perfect crystal": {"r²SCAN": -8.7, "PBEsol": -5.7, "RPBE": -4.1, "spread": 4.6}}, "at_400_C": {"easiest direction": {"r²SCAN": 3.5, "PBEsol": 3.4, "RPBE": 4.6, "spread": 1.2}, "perfect crystal": {"r²SCAN": 1.2, "PBEsol": 2.8, "RPBE": 3.7, "spread": 2.5}}}}, "structures": {"of": "O as an interstitial, at the boundary, relaxed in r²SCAN", "cell_A": [[8.4373, 0.0, 0.0], [4.2186, 7.3069, 0.0], [0.0, 0.0, 24.9677]], "boundary_at_z_A": 12.48, "symbols": "Al Ru Al Al Ru Al Ru Al Al Ru Al Ru Al Al Ru Al Ru Al Al Ru Ru Al Ru Al Ru Al Ru Al Ru Al Ru Al Ru Al Ru Al Ru Al Ru Al Ru Al Ru Ru Al Ru Al Ru Al Ru Al Ru Al Ru Al Ru Al Ru Al Ru Al Ru Al Ru Al Ru Ru Al Ru Al Ru Al Ru Al Ru Al Ru Al Ru Al Ru Al Ru Al Ru Al Ru Al Ru Ru Al Ru Al Ru Al Ru Al Ru Al Ru Al Ru Al Ru Al Ru Al Ru Al Ru Al Ru O", "lowest_form_A": [[4.22, 1.22, 0.0], [2.11, 0.0, 1.16], [2.11, 2.44, 1.96], [2.11, 2.44, 23.01], [2.11, 0.0, 23.81], [6.33, 4.87, 0.0], [4.22, 3.65, 1.16], [4.22, 6.09, 1.96], [4.22, 6.09, 23.01], [4.22, 3.65, 23.81], [8.44, 1.22, 0.0], [6.33, 0.0, 1.16], [6.33, 2.44, 1.96], [6.33, 2.44, 23.01], [6.33, 0.0, 23.81], [10.55, 4.87, 0.0], [8.44, 3.65, 1.16], [8.44, 6.09, 1.96], [8.44, 6.09, 23.01], [8.44, 3.65, 23.81], [4.22, 1.22, 2.61], [2.11, -0.0, 3.75], [2.11, 2.43, 4.49], [4.22, 1.22, 5.36], [2.11, 0.0, 6.24], [2.11, 2.43, 7.12], [4.22, 1.22, 7.99], [2.11, 0.0, 8.73], [2.14, 2.44, 9.85], [4.23, 1.21, 10.6], [2.07, -0.01, 11.29], [2.04, 2.5, 12.48], [2.06, -0.01, 13.68], [4.22, 1.21, 14.36], [2.13, 2.44, 15.11], [2.11, 0.0, 16.24], [4.22, 1.22, 16.97], [2.11, 2.43, 17.85], [2.11, 0.0, 18.73], [4.22, 1.22, 19.6], [2.11, 2.43, 20.48], [2.11, -0.0, 21.22], [4.22, 1.22, 22.35], [6.33, 4.87, 2.62], [4.22, 3.65, 3.75], [4.22, 6.09, 4.49], [6.33, 4.87, 5.36], [4.22, 3.65, 6.24], [4.22, 6.09, 7.12], [6.33, 4.87, 7.98], [4.22, 3.66, 8.73], [4.22, 6.1, 9.86], [6.34, 4.88, 10.51], [4.22, 3.69, 11.33], [4.28, 6.13, 12.48], [4.22, 3.69, 13.64], [6.34, 4.88, 14.46], [4.22, 6.1, 15.11], [4.22, 3.66, 16.24], [6.33, 4.87, 16.99], [4.22, 6.09, 17.85], [4.22, 3.65, 18.73], [6.33, 4.87, 19.61], [4.22, 6.09, 20.48], [4.22, 3.65, 21.22], [6.33, 4.87, 22.35], [8.44, 1.22, 2.62], [6.33, -0.0, 3.75], [6.33, 2.43, 4.49], [8.44, 1.22, 5.36], [6.33, -0.0, 6.24], [6.32, 2.43, 7.12], [8.44, 1.22, 7.98], [6.32, 0.0, 8.73], [6.31, 2.42, 9.87], [8.46, 1.25, 10.51], [6.4, -0.01, 11.31], [6.39, 2.49, 12.48], [6.4, -0.01, 13.65], [8.45, 1.25, 14.46], [6.31, 2.42, 15.1], [6.32, 0.0, 16.24], [8.44, 1.22, 16.99], [6.32, 2.43, 17.85], [6.33, -0.0, 18.73], [8.44, 1.22, 19.61], [6.33, 2.43, 20.48], [6.33, -0.0, 21.22], [8.44, 1.22, 22.35], [10.55, 4.87, 2.61], [8.44, 3.65, 3.75], [8.44, 6.09, 4.49], [10.54, 4.87, 5.35], [8.44, 3.65, 6.24], [8.44, 6.09, 7.11], [10.55, 4.87, 7.97], [8.44, 3.65, 8.73], [8.44, 6.09, 9.8], [10.54, 4.88, 10.51], [8.44, 3.68, 11.31], [8.48, 6.06, 12.48], [8.44, 3.68, 13.65], [10.54, 4.88, 14.46], [8.44, 6.09, 15.17], [8.44, 3.65, 16.24], [10.54, 4.87, 16.99], [8.44, 6.09, 17.86], [8.44, 3.65, 18.73], [10.54, 4.87, 19.61], [8.44, 6.09, 20.48], [8.44, 3.65, 21.22], [10.55, 4.87, 22.35], [8.17, 7.91, 12.48]], "top_of_the_easiest_route_A": [[4.22, 1.22, 0.0], [2.11, 0.0, 1.16], [2.11, 2.44, 1.96], [2.11, 2.44, 23.01], [2.11, 0.0, 23.81], [6.33, 4.87, 0.0], [4.22, 3.65, 1.16], [4.22, 6.09, 1.96], [4.22, 6.09, 23.01], [4.22, 3.65, 23.81], [8.44, 1.22, 0.0], [6.33, 0.0, 1.16], [6.33, 2.44, 1.96], [6.33, 2.44, 23.01], [6.33, 0.0, 23.81], [10.55, 4.87, 0.0], [8.44, 3.65, 1.16], [8.44, 6.09, 1.96], [8.44, 6.09, 23.01], [8.44, 3.65, 23.81], [4.22, 1.22, 2.61], [2.11, -0.0, 3.73], [2.11, 2.44, 4.47], [4.22, 1.22, 5.32], [2.11, -0.0, 6.2], [2.11, 2.44, 7.08], [4.23, 1.22, 7.92], [2.11, 0.03, 8.65], [2.11, 2.44, 9.72], [4.23, 1.26, 10.44], [2.11, -0.11, 11.15], [2.11, 2.98, 12.48], [2.11, -0.11, 13.82], [4.23, 1.26, 14.53], [2.11, 2.44, 15.24], [2.11, 0.03, 16.31], [4.23, 1.22, 17.05], [2.11, 2.44, 17.89], [2.11, -0.0, 18.77], [4.22, 1.22, 19.65], [2.11, 2.43, 20.5], [2.11, -0.0, 21.24], [4.22, 1.22, 22.36], [6.33, 4.87, 2.61], [4.22, 3.65, 3.73], [4.22, 6.09, 4.47], [6.33, 4.87, 5.33], [4.22, 3.66, 6.21], [4.22, 6.09, 7.09], [6.33, 4.88, 7.94], [4.22, 3.66, 8.71], [4.25, 6.11, 9.81], [6.33, 4.78, 10.47], [4.24, 3.66, 11.3], [4.22, 6.04, 12.49], [4.24, 3.66, 13.67], [6.33, 4.78, 14.5], [4.25, 6.1, 15.16], [4.22, 3.66, 16.26], [6.33, 4.87, 17.03], [4.22, 6.09, 17.88], [4.22, 3.66, 18.76], [6.33, 4.87, 19.64], [4.22, 6.09, 20.5], [4.22, 3.65, 21.23], [6.33, 4.87, 22.36], [8.44, 1.22, 2.61], [6.33, -0.0, 3.73], [6.33, 2.44, 4.47], [8.44, 1.22, 5.32], [6.33, -0.0, 6.21], [6.33, 2.45, 7.08], [8.43, 1.22, 7.92], [6.33, -0.01, 8.71], [6.33, 2.42, 9.76], [8.42, 1.26, 10.44], [6.33, -0.01, 11.31], [6.33, 2.42, 12.48], [6.33, -0.01, 13.66], [8.42, 1.26, 14.53], [6.33, 2.42, 15.2], [6.33, -0.01, 16.26], [8.43, 1.22, 17.05], [6.33, 2.44, 17.89], [6.33, -0.0, 18.75], [8.44, 1.22, 19.65], [6.33, 2.44, 20.5], [6.33, -0.0, 21.23], [8.44, 1.22, 22.36], [10.55, 4.87, 2.61], [8.44, 3.65, 3.73], [8.44, 6.09, 4.47], [10.55, 4.87, 5.33], [8.44, 3.66, 6.21], [8.44, 6.09, 7.09], [10.55, 4.88, 7.95], [8.43, 3.66, 8.71], [8.4, 6.11, 9.81], [10.55, 4.88, 10.46], [8.42, 3.66, 11.3], [8.44, 6.04, 12.48], [8.42, 3.66, 13.67], [10.55, 4.88, 14.51], [8.4, 6.1, 15.16], [8.43, 3.66, 16.26], [10.55, 4.88, 17.02], [8.44, 6.09, 17.88], [8.44, 3.66, 18.76], [10.55, 4.87, 19.64], [8.44, 6.09, 20.5], [8.44, 3.65, 21.23], [10.55, 4.87, 22.36], [6.33, 8.54, 12.48]]}, "run_times": ["search for forms and paths on the learned potential PET-MAD (113 atoms): 834 s on 16 vCPUs (AMD EPYC).", "r²SCAN relaxations of forms, paths and saddles in the DFT code, 14 runs (113 to 129 atoms): 145 to 6,896 s each on 8 vCPUs (AMD EPYC, AMD EPYC 9755, Intel Xeon).", "search for forms and paths on the learned potential PET-MAD, 10 runs (113 to 129 atoms): 5 to 471 s each on 8 vCPUs (AMD EPYC, Intel Xeon).", "r²SCAN single point, with a search for lower electronic states, in the DFT code, 6 runs (113 to 129 atoms): 397 to 878 s each on 16 vCPUs (AMD EPYC, AMD EPYC 9755, Intel Xeon, Intel Xeon 6975P-C).", "PBEsol stresses of the perfect crystal, for its lattice, in the DFT code (2 atoms): 5 s on 16 vCPUs (AMD EPYC).", "PBEsol single point, with a search for lower electronic states, in the DFT code, 4 runs (113 to 129 atoms): 18 to 28 s each on one H100.", "RPBE stresses of the perfect crystal, for its lattice, in the DFT code (2 atoms): 5 s on 16 vCPUs (AMD EPYC).", "RPBE single point, with a search for lower electronic states, in the DFT code, 4 runs (113 to 129 atoms): 19 to 28 s each on one H100.", "r²SCAN single point, with a search for lower electronic states, in the DFT code (112 atoms): 29 s on one H200.", "PBEsol single point, with a search for lower electronic states, in the DFT code (112 atoms): 19 s on one H200.", "RPBE single point, with a search for lower electronic states, in the DFT code (112 atoms): 18 s on one H200.", "PBEsol single point, with a search for lower electronic states, in the DFT code (128 atoms): 121 s on 16 vCPUs (AMD EPYC).", "RPBE single point, with a search for lower electronic states, in the DFT code (128 atoms): 146 s on 16 vCPUs (AMD EPYC)."]}